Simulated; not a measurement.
{"formula": "Bi2Mo3O10(TeO3)2", "space_group": "C2/c", "property": "Bader charges", "method": {"name": "r²SCAN, with Bader's analysis of the density", "program": "our DFT code", "known_error": "In our tests on over 100 crystals, our DFT code's and VASP's mean charges of an element differed by 0.01 e in the median, and by about 0.3 e at most, in perchlorates, where our DFT code's match a calculation with all the electrons."}, "notes": ["Sites are numbered by element in the order of the structure's list, and are given only where an element's atoms differ by 0.05 e or more.", "A Bader charge is not an oxidation state: in a salt it's usually smaller, and in an alloy it also counts how the atoms share the space.", "Our own script averages the atoms' charges, and gives any maximum of the density on a bond between two like atoms of a non-metal or metalloid to those atoms.", "The values leave out spin–orbit coupling."], "values": {"mean_charges_e": {"Bi": 2.12, "Mo": 2.83, "Te": 2.43, "O": -1.1}, "charges_of_unlike_sites_e": {"O1": -1.09, "O2": -0.94, "O3": -1.17, "O4": -1.22, "O5": -1.04, "O6": -1.23, "O7": -1.16, "O8": -0.94}, "mean_basin_volumes_Å3": {"Bi": 17.0, "Mo": 9.0, "Te": 19.0, "O": 13.8}}, "structure": {"cell": {"a": 21.214, "b": 5.632, "c": 12.935, "beta": 123.95}, "sites": [["Bi", "8f", 0.2193, 0.1871, 0.3418], ["Mo", "4e", 0, 0.3568, 0.25], ["Mo", "8f", 0.1294, 0.1519, 0.9677], ["Te", "8f", 0.0941, 0.2994, 0.6572], ["O", "8f", 0.0437, 0.3322, 0.8777], ["O", "8f", 0.0453, 0.1646, 0.3754], ["O", "8f", 0.087, 0.4249, 0.2435], ["O", "8f", 0.1207, 0.1059, 0.7939], ["O", "8f", 0.1266, 0.065, 0.098], ["O", "8f", 0.1934, 0.3961, 0.7182], ["O", "8f", 0.1943, 0.1164, 0.49], ["O", "8f", 0.1977, 0.3723, 0.0299]], "relaxed_in": "r²SCAN", "starting_structure": "a guess, made by putting other elements into another crystal's structure, and relaxing or resizing it with learned potentials"}, "ground_state": {"method": "r²SCAN", "program": "our DFT code", "energy_above_hull_meV_per_atom": 0, "magnetic_order": "none"}, "notes_on_the_results": {"notes": ["The remaining notes are on the crystal's structure and ground state.", "Without spin–orbit coupling, a wide gap in r²SCAN of an oxide of Bi is typically within about 10% of the measured edge of absorption."]}, "run_times": {"this_property": ["Our DFT code, r²SCAN single point with Bader charges (46 atoms, 60 k-points): 22 s on 16 vCPUs (AMD EPYC)."]}}